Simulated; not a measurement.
{"formula": "PtV2Te6", "space_group": "C2/m", "property": "plasma frequency and Fermi velocity", "method": {"name": "r²SCAN+rVV10", "program": "The DFT code and BoltzTraP2 26.3.1", "known_error": "In our tests on 28 metals, its plasma frequencies missed the measured ones by 13% in the median and were mostly too high, most of all in the magnets Fe and FeSn, at 1.7 and 2.6 times the measured."}, "notes": ["BoltzTraP2 interpolated the bands from 5636 irreducible k-points. The sums over the Fermi surface are at 300 K, without spin–orbit coupling, averaged over magnetic domains. The plasma frequency is Drude's, unscreened. All electrons are taken to have one mean free path λ, which isn't calculated. Correlations that make electrons heavier are left out.", "These are the figures of the magnetic order that is given, and can change much with that order."], "caution": "Some of these results are doubtful; see the notes after them.", "structure": {"cell": {"a": 13.454, "b": 3.461, "c": 11.034, "beta": 116.5}, "sites": [["Pt", "2a", 0, 0, 0], ["V", "4i", 0.3262, 0, 0.7107], ["Te", "4i", -0.0039, 0, 0.7606], ["Te", "4i", 0.2161, 0, 0.1277], ["Te", "4i", 0.3351, 0, 0.4574]], "relaxed_in": "r²SCAN+rVV10", "starting_structure": "a guess, made by putting other elements into a structure that a learned potential had relaxed, and scaling its cell"}, "values": {"plasma_frequency_eV": 1.27, "rms_fermi_velocity_1e5_m_per_s": 2.59, "resistivity_times_mean_free_path_1e-16_ohm_m2": 86.2, "lowest_plasma_frequency_eV": 0.73, "highest_plasma_frequency_eV": 1.5, "resistivity_times_mean_free_path_along_best_axis_1e-16_ohm_m2": 61.0, "resistivity_times_mean_free_path_along_worst_axis_1e-16_ohm_m2": 241}, "ground_state": {"method": "r²SCAN+rVV10", "program": "dft", "energy_above_hull_meV_per_atom": 191, "magnetic_order": "antiferromagnetic"}, "notes_on_the_results": {"notes": ["The plasma frequency is 1.50 eV along b, 1.42 at 20° from the normal to the ab plane and 0.73 at 8° from [10−1], with a root mean square of 1.27. On their own k-mesh, these sums have 0.23 states per eV and atom at the Fermi level.", "The resistivity times λ is 61.0 × 10⁻¹⁶ Ω m² along b, 70.2 at 18° from the normal to the ab plane and 241 at 18° from a, with a harmonic mean of 86.2.", "In this method it has few carriers, whose number rests on a slight overlap of the bands, so these figures are only rough.", "The remaining notes are on the crystal's structure and ground state.", "DFT often gives a metal weak moments that the real one lacks, so this one's may not be real."]}, "run_times": {"this_property": ["r²SCAN+rVV10 single point with band energies, 24 runs (18 atoms, 216 k-points, spin-polarised): from 88 s (bands at 242 k-points) to 5.0 min (bands at 309 k-points) on 16 vCPUs, summing to 67 min.", "BoltzTraP2, band interpolation and Boltzmann transport, 4 runs (18 atoms, 14 bands): from 3 s (99 irreducible k-points) to 16 s (1,922 irreducible k-points) on 4 vCPUs (AMD EPYC), summing to 26 s.", "BoltzTraP2, band interpolation and Boltzmann transport (18 atoms, 14 bands, 5,636 irreducible k-points): 3.4 min on 32 vCPUs (Intel Xeon).", "Together these used 20 vCPU-hours."]}}